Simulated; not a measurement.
{"series": "Local modes of O_i in rock-salt MgO, by charge", "what_changes": "the charge", "about": "These values are gathered from the members' own records, and the series may have further members that aren't given here. A pair of members is compared in the methods that have both. The methods disagree on it if two put it in opposite orders, each by more than any stated margin, and it's otherwise too close to tell if one is within that margin. Signs are counted likewise. A percentage is null where the mean size is within the margin. Agreement between methods doesn't show that they're right.", "quantities": [{"quantity": "the harmonic wavenumber of the highest local vibrational mode of the defect's light atoms and their neighbours, in cm⁻¹", "methods_and_checks": ["Plane-wave PAW DFT in VASP, by finite displacements, in cells of 64 to 224 sites. Each method relaxes the defect itself, on one fixed lattice. A mode counts as local only outside the host's phonon bands, so a defect with none may still vibrate faster than one whose mode lies in a gap between them. Another method's value is for the mode that is highest in r²SCAN, though it may not be that method's own highest. It's r²SCAN's value times their ratio, which may be from a smaller cell or fewer k-points. A small v is a vacancy. For modes of heavier atoms, r²SCAN passed a check against 45 measured lines in semiconductors, with none in an oxide. It found no mode for one. Its harmonic values of the rest were 2.0% off on average and 9% at worst, and its changes between defects in one host were 8% off, with the right sign in 269 of the 270 that were over 3%. HSE06 was about 2% off, and PBEsol and RPBE 3 to 4% too low."], "members": [{"member": "-2", "note": "In r²SCAN it lies 18% above the host's phonon bands. The light atom with the largest share is O (63%), which is nearest to Mg at 1.83 Å and Mg at 1.83 Å.", "r²SCAN": 831.0, "HSE06": 829.0, "PBEsol": 812.0, "RPBE": 824.0}, {"member": "0", "note": "In r²SCAN it lies 57% above the host's phonon bands. The light atom with the largest share is O (50%), which is nearest to O at 1.42 Å and Mg at 1.92 Å.", "r²SCAN": 1107.0, "HSE06": 1189.0, "PBEsol": 1088.0, "RPBE": 1082.0}, {"member": "+1", "note": "In r²SCAN it lies 57% above the host's phonon bands. The light atom with the largest share is O (49%), which is nearest to O at 1.36 Å and Mg at 1.94 Å.", "r²SCAN": 1106.0, "HSE06": 1290.0, "PBEsol": 1089.0, "RPBE": 1077.0}], "agreement": {"margin": 10.0, "all methods": {"on_each_member's_sign": {"agree": 3, "disagree": 0}, "on_each_pair's_order": {"agree": 2, "disagree": 0, "too_close_to_tell": 1}}, "HSE06 against r²SCAN": {"on_each_member's_sign": {"agree": 3, "disagree": 0}, "on_each_pair's_order": {"agree": 2, "disagree": 0, "too_close_to_tell": 1}, "mean_difference": 88.0, "mean_absolute_difference_as_percent_of_the_mean_size": 8.8, "mean_absolute_difference_in_changes_between_members_as_percent_of_their_mean_size": 67.4}, "PBEsol against r²SCAN": {"on_each_member's_sign": {"agree": 3, "disagree": 0}, "on_each_pair's_order": {"agree": 2, "disagree": 0, "too_close_to_tell": 1}, "mean_difference": -18.3, "mean_absolute_difference_as_percent_of_the_mean_size": 1.8, "mean_absolute_difference_in_changes_between_members_as_percent_of_their_mean_size": 0.7}, "RPBE against r²SCAN": {"on_each_member's_sign": {"agree": 3, "disagree": 0}, "on_each_pair's_order": {"agree": 2, "disagree": 0, "too_close_to_tell": 1}, "mean_difference": -20.3, "mean_absolute_difference_as_percent_of_the_mean_size": 2.0, "mean_absolute_difference_in_changes_between_members_as_percent_of_their_mean_size": 8.0}}}]}